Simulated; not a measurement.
{"property": "segregation of a dopant, solute or vacancy to a planar fault", "host": "BN", "host_structure": "zinc-blende", "fault": "coherent twin boundary on (1 1 1)", "guest": "P on a site of N, neutral", "series": ["Guests on sites of N at the coherent twin boundary on (1 1 1) in zinc-blende BN"], "definition": "A segregation energy is that of the cell with the guest at a site, less that with it at the reference, 7.6 Å from the fault's middle. A negative one means that the fault binds the guest. The twin is a rotated one, which keeps the crystal's polarity. The record is for this charge alone, which needn't be the stable one.", "method": "r²SCAN, with plane waves and PAW, in a fixed periodic cell of 384 sites, in which the faults lie 17 Å apart and the guest 8.8 Å from its images. The learned potential PET-MAD, which knows no charge, relaxed 24 starts, with the guest or its neighbours pushed off each site. r²SCAN relaxed every atom, from each ideal site, shaken and without symmetry. The plane waves faded out smoothly about a cutoff of 510 eV, with Gaussian smearing of 0.01 eV, and energies are taken to zero width. The k-mesh was 3×3×1, shifted off Γ. The DFT code's search for lower electronic states ran on each final structure, and included magnetic ones. HSE06 and PBEsol repeated the main sites as single points on r²SCAN's structures, at 480 and 480 eV. The structures were scaled by 0.999 for PBEsol, which brings the pure host to that functional's own volume. There is no spin–orbit coupling, and no vibration or temperature. Neighbours are listed out to 1.91 Å, or to 1.22 times the nearest one's distance if that is more.", "known_errors": "No segregation energy has been checked against a measurement. Wider or longer cells moved ten guests' energies by 0.003 eV (3%) on average, and at most by 0.019. A search with about three times the starts, and harder shakes, changed one of 32 cases drawn at random by over 0.01 eV: an interstitial H, by 0.08. None of those guests had a lone pair.", "segregation_energy_on_the_site_nearest_the_fault's_middle_eV": {"r2SCAN": -0.103, "HSE06": -0.1, "PBEsol": -0.111}, "agreement": "The methods agree on the sign. They span 0.011, or 11% of their mean size.", "sites": [{"height_ang": 0.79, "segregation_energy_eV": {"r2SCAN": -0.103, "HSE06": -0.1, "PBEsol": -0.111}, "r2SCAN": {"without_the_guest": {"stacking": "hexagonal", "neighbours_ang": "3 B at 1.564, 1 B at 1.576", "bader_charge_e": -2.26}, "neighbours_ang": "3 B at 1.769, 1 B at 1.787", "move_off_the_site_ang": 0.0, "gap_on_a_mesh_that_misses_the_band_edges_eV": 4.95}}, {"height_ang": -1.31, "segregation_energy_eV": {"r2SCAN": -0.063, "HSE06": -0.059, "PBEsol": -0.066}, "r2SCAN": {"without_the_guest": {"stacking": "cubic", "neighbours_ang": "4 B at 1.564", "bader_charge_e": -2.27}, "neighbours_ang": "4 B at 1.771", "move_off_the_site_ang": 0.0, "gap_on_a_mesh_that_misses_the_band_edges_eV": 4.96}}, {"height_ang": 2.87, "segregation_energy_eV": {"r2SCAN": -0.003}, "r2SCAN": {"without_the_guest": {"stacking": "cubic", "neighbours_ang": "4 B at 1.563", "bader_charge_e": -2.26}, "neighbours_ang": "3 B at 1.767, 1 B at 1.772", "move_off_the_site_ang": 0.0, "gap_on_a_mesh_that_misses_the_band_edges_eV": 5.0}}, {"height_ang": -3.4, "segregation_energy_eV": {"r2SCAN": 0.001}, "r2SCAN": {"without_the_guest": {"stacking": "cubic", "neighbours_ang": "4 B at 1.563", "bader_charge_e": -2.26}, "neighbours_ang": "3 B at 1.767, 1 B at 1.773", "move_off_the_site_ang": 0.0, "gap_on_a_mesh_that_misses_the_band_edges_eV": 4.98}}, {"height_ang": 7.04, "segregation_energy_eV": {"r2SCAN": 0.0}, "r2SCAN": {"without_the_guest": {"stacking": "cubic", "neighbours_ang": "4 B at 1.563", "bader_charge_e": -2.26}, "neighbours_ang": "3 B at 1.767, 1 B at 1.773", "move_off_the_site_ang": 0.0, "gap_on_a_mesh_that_misses_the_band_edges_eV": 4.99}}, {"height_ang": -7.56, "role": "the reference", "stands_at_eV": 0.0, "r2SCAN": {"without_the_guest": {"stacking": "cubic", "neighbours_ang": "4 B at 1.563", "bader_charge_e": -2.26}, "neighbours_ang": "3 B at 1.767, 1 B at 1.773", "move_off_the_site_ang": 0.0, "gap_on_a_mesh_that_misses_the_band_edges_eV": 4.98}}], "change_in_the_fault's_energy_for_each_percent_of_those_sites_mJ_per_m2": {"about": "It's an estimate for dilute guests spread at random, with no segregation. One part sums the energies on the 4 atomic planes of N nearest the fault, and is uncertain by about 0.6, from the reference alone. The other is from the fault's own stress, as each per cent changes the lattice by +0.307%, taken as alike along all axes.", "r2SCAN": -0.4, "its_parts": {"from_the_sites": -4.7, "from_the_lattice": 4.3}}, "relaxation_volume_at_the_reference_from_the_cell's_pressure_r2SCAN_ang3": 10.8, "clean_fault_r2SCAN": {"energy_mJ_per_m2": 93.8, "expansion_along_the_normal_ang": 0.019, "volume_for_each_site_ang3": 5.89}, "perfect_crystal_r2SCAN": {"space_group": "F-43m (216)", "unstrained_cell_to_which_the_indices_refer": {"a_ang": 3.61, "b_ang": 3.61, "c_ang": 3.61, "alpha": 90.0, "beta": 90.0, "gamma": 90.0}, "bulk_modulus_at_fixed_shape_and_sites_GPa": 391, "unstrained_gap_eV": 5.0}, "structures_r2SCAN": {"about": "The atoms are those nearest the guest, in Å from it, with z along the fault's normal.", "cell_ang": [[7.657, -4.421, 0.0], [0.0, 8.842, 0.0], [0.0, 0.0, 33.382]], "at_a_height_of_0.79_ang": ["P 0.000 0.000 0.000", "B -1.442 0.832 0.598", "B 0.000 -1.665 0.598", "B 1.442 0.832 0.598", "B 0.000 0.000 -1.787", "N 1.316 2.256 0.001", "N 2.612 0.011 0.001", "N -1.296 -2.267 0.001", "N 1.296 -2.267 0.001", "N -2.612 0.011 0.001", "N -1.316 2.256 0.001", "N -1.313 0.758 2.143", "N 0.000 -1.516 2.143", "N 1.313 0.758 2.143", "N -1.303 0.752 -2.172", "N 0.000 -1.504 -2.172", "N 1.303 0.752 -2.172"], "at_the_reference": ["P 0.000 0.000 0.000", "B -1.441 -0.832 0.594", "B 1.441 -0.832 0.594", "B 0.000 1.664 0.594", "B 0.000 0.000 -1.773", "N 1.300 2.265 0.004", "N 2.612 -0.006 0.004", "N -1.312 -2.259 0.004", "N 1.312 -2.259 0.004", "N -2.612 -0.006 0.004", "N -1.300 2.265 0.004", "N 1.304 0.753 -2.149", "N -1.313 -0.758 2.142", "N 1.313 -0.758 2.142", "N 0.000 -1.505 -2.150", "N 0.000 1.516 2.142", "N -1.304 0.753 -2.150"]}, "run_times": ["r²SCAN relaxation of the perfect crystal, in the DFT code (2 atoms): 6 s on 8 vCPUs (AMD EPYC).", "r²SCAN relaxation of a fault, with single points of it and of the perfect crystal, in the DFT code (32 atoms): 139 s on 16 vCPUs (Intel Xeon).", "a search of a guest's sites and forms on the learned potential PET-MAD (384 atoms): 401 s on 16 vCPUs (AMD EPYC).", "r²SCAN runs of the wide cell without a guest, in the DFT code, 2 runs (384 atoms): 23 to 224 s each on 16 vCPUs (AMD EPYC).", "r²SCAN relaxation and single point of a guest at one site, in the DFT code, 6 runs (384 atoms): 443 to 1,563 s each on 16 vCPUs (AMD EPYC, Intel Xeon).", "HSE06 single points on r²SCAN's structures, in the DFT code (384 atoms): 93 s on one H100.", "PBEsol search for the perfect crystal's volume, in the DFT code (2 atoms): 4 s on 8 vCPUs (AMD EPYC).", "PBEsol single points on r²SCAN's structures, in the DFT code, 3 runs (384 atoms): 222 to 571 s each on 16 vCPUs (AMD EPYC 9755, Intel Xeon)."]}